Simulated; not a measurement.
{"formula": "SrSe2F10", "space_group": "C2/c", "property": "lattice thermal conductivity", "of": {"temperature_K": 300}, "method": {"name": "the phonons' Boltzmann equation with three-phonon, four-phonon and isotope scattering, and wave-like tunnelling between branches, on forces from r²SCAN+rVV10", "program": "The DFT code, phono3py 4.13 and FourPhonon 1.3, with our own scripts for the force constants", "known_error": "Our test against measurement left out runs that failed such a check."}, "notes": ["The crystal is taken as perfectly ordered, and any mixing of its elements on one kind of site, as in a solid solution, would usually lower the conductivity, and greatly if their masses differ widely.", "An element's sites are numbered in the order in which the structure lists them.", "Wavevectors q are in the reciprocal axes of the conventional cell.", "The remaining notes are on the crystal's structure and ground state.", "The gap of a halide in r²SCAN+rVV10 is typically 25 to 35% too narrow, by our tests."], "caution": "Some of these results are doubtful; see the notes after them.", "structure": {"cell": {"a": 16.661, "b": 4.523, "c": 9.712, "beta": 112.51}, "sites": [["Sr", "4e", 0, 0.0637, 0.25], ["Se", "8f", 0.1533, 0.4407, 0.5654], ["F", "8f", 0.0574, 0.2486, 0.5477], ["F", "8f", 0.0719, 0.4187, 0.8693], ["F", "8f", 0.1092, 0.2809, 0.1559], ["F", "8f", 0.1661, 0.108, 0.462], ["F", "8f", 0.1996, 0.2537, 0.7385]], "relaxed_in": "r²SCAN+rVV10", "starting_structure": "a guess, made by putting other elements into a known structure and scaling its cell"}, "values": {"conductivity_W_per_m_K": null}, "ground_state": {"method": "r²SCAN+rVV10", "program": "dft", "energy_above_hull_meV_per_atom": 0, "magnetic_order": "none"}, "notes_on_the_results": {"notes": ["The conductivity isn't settled, since much of the heat would pass by tunnelling between modes, which this method overestimates in a crystal of weakly bound layers, chains or molecules.", "The solution itself came to 1.03 W/(m K), as a mean over directions. That and the figures below may be far off, and count as no values. The force constants were fitted to the forces in 70 randomly displaced supercells, with Born charges found by perturbation theory with r²SCAN.", "By direction, the solution came to 0.78 W/(m K) along a, 1.20 along b and 1.04 along c, and its principal values are 0.78, 1.11 and 1.20. The lowest lies 6° from a. The lowest isn't settled, since much of it is tunnelling between modes, which this method overestimates across weakly bound layers or chains.", "The heat capacity is 2.66 MJ/(m³ K). In displacements as large as classical thermal motion's, the cubic forces are 16% of the harmonic ones. The strongest bonds set that figure, which says little of a loosely held atom. Over all the modes, most of which carry little heat, the phonons' widths are on average 5.3% of their frequencies. Four-phonon collisions make 15% of the scattering of those that carry the heat.", "Half of the heat is carried by phonons below 45 cm⁻¹, and nine tenths below 454, in a spectrum that reaches 667. Half is carried by free paths of over 3.2 nm, in modes that hold 1.6% of the heat capacity. Half is carried by phonons that are faster than 1.6 km/s, and half by those that live longer than 2.1 ps. These medians follow whichever modes still carry the heat, so more scattering can raise them.", "By frequency, in steps of 100 cm⁻¹ from zero, the shares of the heat are 72, 9, 3, 5, 3 and 7%, with 1% above 600. By branch, counted from the lowest at each wavevector, the first 6 carry 18, 18, 18, 4, 3 and 2%, and the other 72 together 35%.", "These are the 8 modes with the largest shares of the heat on this mesh of 270 wavevectors, each with its number of equivalent wavevectors, its frequency, speed and lifetime, and their joint share: branch 3 at q = (0, 1/9, 0), ×2, 36 cm⁻¹, 4.2 km/s, 5.8 ps, 3.0%; branch 1 at q = (0, 0, 1/5), ×2, 14 cm⁻¹, 2.0 km/s, 23 ps, 2.3%; branch 3 at q = (1/3, 1/9, 0), ×4, 41 cm⁻¹, 3.5 km/s, 3.8 ps, 2.1%; branch 3 at q = (0, 0, 1/5), ×2, 23 cm⁻¹, 3.0 km/s, 9.3 ps, 2.0%; branch 3 at q = (1/3, 0, 0), ×2, 24 cm⁻¹, 3.1 km/s, 8.7 ps, 2.0%; branch 3 at q = (0, 1/9, 1/5), ×4, 43 cm⁻¹, 3.5 km/s, 3.1 ps, 1.8%; branch 3 at q = (1/3, 1/9, −1/5), ×4, 38 cm⁻¹, 3.2 km/s, 3.4 ps, 1.6%; branch 2 at q = (1/3, 0, 0), ×2, 14 cm⁻¹, 2.3 km/s, 12 ps, 1.5%. The modes nearest Γ also stand for the longer waves that the mesh misses, so their shares, and those of the lowest frequencies, depend on the mesh.", "It would be 12% higher without four-phonon scattering, the same with one isotope of each element, and the same by relaxation times, which treat every collision as resisting the flow. Tunnelling between modes gives 37% of it, or 0.38 W/(m K), which is left out of the shares of the heat above. Our own correction for the longest sound waves, which phono3py's mesh samples poorly, gives 8% of the conductivity. In grains of 100 nm, whose walls scatter every phonon, it is 0.98 W/(m K), or 95% as much. That includes 0.38 W/(m K) of tunnelling, which was calculated again with the walls' scattering added to the modes' widths. Of the heat in those grains, tunnelling aside, half is carried below 51 cm⁻¹ and nine tenths below 470, and the lowest three branches carry 51%. Tunnelling isn't calculated again for the mean values without four-phonon scattering and with one isotope of each element, but is held at 0.38 W/(m K).", "By the fitted force constants, the lowest optical mode at Γ is 47 cm⁻¹, with 36% of its kinetic energy on F (16% on F5), 32% on Sr and 32% on Se; and the lowest mode of the waves that double the cell, at the zone-boundary point q = (1, 0, 0), is 22 cm⁻¹, moving the atoms mostly along c, with 46% of its kinetic energy on F (11% on F1), 32% on Se and 22% on Sr. Under 40 cm⁻¹ the fit can be off by tens of cm⁻¹, and can hide a weak instability. A mode can be low because its atoms are heavy, so these shares needn't show which atom is held most loosely.", "At 300 K its phonons are strongly damped. Heat then also shifts their frequencies, which is left out, and can change the value by a third or more.", "A separate calculation of its harmonic spectrum, by frozen waves, found no imaginary mode at its own wavevectors."]}, "run_times": {"this_property": ["Drawing of randomly displaced supercells: 3 s on 4 vCPUs (AMD EPYC).", "r²SCAN+rVV10 single point, 74 runs: from 10 s (130 atoms, 2 k-points) to 63 s (130 atoms, 8 k-points) on 16 vCPUs, summing to 30 min.", "r²SCAN DFPT permittivity and Born charges with their ground state (26 atoms, 36 k-points, further k-points of its own for the field's response): 27 s on 16 vCPUs (Intel Xeon).", "phono3py and FourPhonon, phonon Boltzmann transport with three-phonon scattering and randomly sampled four-phonon processes, after a fit of force constants to given forces (26 atoms, 270 three-phonon q-points): 8.4 min on 16 vCPUs (Intel Xeon).", "Together these used 10 vCPU-hours."]}}